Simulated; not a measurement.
{"formula": "BaCa19", "space_group": "P4/mmm", "property": "orbital make-up of the electronic states", "method": {"name": "r²SCAN, with Löwdin's projections of the states", "program": "our DFT code", "known_error": "In our tests on 61 crystals, our DFT code and VASP agreed within 0.05 eV on a centre and 1 point on a share nine times in ten, but another choice of orbitals often changes a share by 10 to 60% of itself, and typically moves a centre by 0.1 eV, or by 0.3 for an early metal's d and 0.7 for a metal's p."}, "notes": ["Our DFT code projects the states on free atoms' orbitals, made orthogonal by Löwdin's method, and our own script averages over energy, so counts and shares are approximate.", "A shell's centre is the mean energy of the middle 80% of its filled states, over all its element's atoms, and its marks are the means around their 10% and 90% points. Its count includes its share of the bonds, so a formally empty shell has one too.", "Energies are from the Fermi level, and states are counted down to −17 eV. A shell may have gaps between its marks, so its centre is a mean and needn't be a level. Weight in a distant band can pull a mark far out, and the centre too.", "Densities of states are of both spins, and are converged to about 5%, except beside narrow peaks and in dips. Those at the Fermi level are averaged over about 0.1 eV, so beside a steep edge they take in its tail.", "The rest of the states lies in shells that aren't named, such as most elements' outer s, or in no orbital, as between the atoms. Most metals' empty p shells aren't projected on, so their neighbours' counts and shares take in part of that weight.", "The empty d shells of Ba and Ca are projected on for the shares, and not for the counts.", "The d shells of Ba and Ca are wide enough to take in part of the neighbours' states, so their weight at the Fermi level can be too high.", "These states are calculated without spin–orbit coupling, which would split Ba 5p."], "values": {"filled_shells": {"Ba 5p": {"electrons_per_atom": 6.0, "centre_eV": -14.33, "lower_mark_eV": -14.4, "upper_mark_eV": -14.3}}, "states_at_the_fermi_level_per_eV_per_atom": 1.26, "mean_states_per_eV_per_atom_in_ranges_from_the_fermi_level": {"−1.5 to 0 eV": 0.8, "−0.3 to 0 eV": 1.16, "0 to 0.3 eV": 1.03, "0 to 1.5 eV": 1.64}, "shares_at_the_fermi_level_percent": {"Ca 3d": 65, "Ba 5d": 6, "the rest": 28}, "states_at_the_fermi_level_per_eV_per_atom_of_its_element": {"Ba 5d": 1.53, "Ca 3d": 0.87}}, "structure": {"cell": {"a": 5.615, "c": 28.013}, "sites": [["Ba", "1a", 0, 0, 0], ["Ca", "1c", 0.5, 0.5, 0], ["Ca", "2e", 0, 0.5, 0.5], ["Ca", "2g", 0, 0, 0.2052], ["Ca", "2g", 0, 0, 0.4017], ["Ca", "2h", 0.5, 0.5, 0.2058], ["Ca", "2h", 0.5, 0.5, 0.4017], ["Ca", "4i", 0, 0.5, 0.1074], ["Ca", "4i", 0, 0.5, 0.3036]], "relaxed_in": "r²SCAN", "starting_structure": "a guess, made by putting other elements into another crystal's structure, and relaxing or resizing it with learned potentials"}, "ground_state": {"method": "r²SCAN", "program": "our DFT code", "energy_above_hull_meV_per_atom": 9, "magnetic_order": "none"}, "notes_on_the_results": {"notes": ["Within 1.5 eV of the Fermi level the density of states, per eV and atom and averaged over about 0.1 eV, is highest (2.42) at +0.80 eV. Within 1.5 eV of the Fermi level it is lowest (0.50) at the lower end of that range."]}, "run_times": {"this_property": ["Our DFT code, r²SCAN single point with density of states, 2 runs (20 atoms, 147 k-points, 432-point k-mesh for the density of states): 76 to 78 s each on 16 vCPUs (AMD EPYC).", "Of these, the runs added for the analysis of the shells (methods run: r²SCAN) used 20 vCPU-minutes.", "Of these, the runs added for the analysis of the Fermi level (methods run: r²SCAN) used 21 vCPU-minutes.", "A calculation may also rest on runs that weren't added for it."]}}